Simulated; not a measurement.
{"property": "how strain changes a point defect's energies", "host": "silicon", "formula": "Si", "defect": "N on a site of Si paired with Te on a site of Si", "symbol": "N_Si–Te_Si", "method": "Plane-wave PAW DFT, in a supercell of 256 sites with one k-point away from Γ, Gaussian smearing of 0.01 eV and no symmetry, at 0 K and without vibrations, dispersion or spin–orbit coupling. Each charge starts from its own lowest site, structure and spin, which a search of many sites, rebonded shapes and random moves had found in r²SCAN and HSE06, without strain and with an older build. HSE06 relaxed the atoms to 0.005 eV/Å without strain, and to 0.01 at each strain of the series. DD-r²SCAN and r²SCAN each moved the atoms again, without strain. Each method has its own lattice and elastic constants, and its cutoff's middle is 510 eV in HSE06, 570 eV in DD-r²SCAN and 570 eV in r²SCAN. DD-r²SCAN is a dielectric-dependent global hybrid on r²SCAN, whose 8.5% of exact exchange is the inverse of r²SCAN's optical permittivity. G₀W₀ gives only the slope of the host's gap, on r²SCAN's orbitals and lattice and among 6×6×6 k-points, and warned that its gap or screening isn't converged. Each relaxed cell was searched for lower electronic states. A strained one starts from the unstrained structure and magnetic order, so another form may come lower under strain. Dipoles come from the stress less the perfect supercell's, averaged over the defect's own symmetry. Charged formation energies have Kumagai and Oba's correction, with r²SCAN's static permittivity and its slope in the strain. Their dipoles take the band edge's own slope, in place of the program's estimated offset.", "known_error": "Against measurements, and as a share of their mean size, HSE06 missed the volumes of 12 dopants in Si, Ge, GaAs and diamond by 20% on average, the pressure shifts of 16 levels in Si, Ge, GaAs and InP by 19%, and the traceless dipoles of 6 defects in Si and diamond by 26%, with every clear sign right. Most of those levels' shifts are largely the band's own. No other host was checked, and so no oxide or nitride.", "definitions": "Strain and stress are positive in tension. The conventional cell's a lies along x and its b in the plane of x and y, and tensors are listed as xx, yy, zz, yz, xz and xy. The elastic dipole is minus the formation energy's slope in the strain, with the atoms' chemical potentials fixed. The relaxation volume is that energy's slope in the pressure, where 1 Å³ is 6.24 meV/GPa. It's the crystal's change of volume at a fixed number of sites. An atom's listed neighbours are only its nearest, and may leave out bonds that are over about a tenth longer. A charged defect's values depend on where its electrons go, and have the Fermi level tied to the valence band's top unless they name the conduction band. Where a strain splits either edge, dipoles and slopes take its mean, while the series takes the highest valence state and the lowest conduction one. Under biaxial strain the crystal is a film on the named plane with a free face, and under uniaxial stress a bar along the named direction with free sides, both by linear elasticity. Slopes are for the printed orientation under each equivalent plane or direction. The series takes at each sign the one that lowers the energy most, as if the defect could turn.", "notes": [], "host_crystal": {"space_group": "Fd-3m", "a_b_c_Å": {"HSE06": [5.439, 5.439, 5.439], "DD-r²SCAN": [5.438, 5.438, 5.438], "r²SCAN": [5.444, 5.444, 5.444]}, "volume_per_atom_Å3": {"HSE06": 20.11, "DD-r²SCAN": 20.1, "r²SCAN": 20.17}, "bulk_modulus_GPa": {"HSE06": 98, "DD-r²SCAN": 99, "r²SCAN": 97}, "elastic_constants_in_HSE06_GPa": {"C11": 169, "C12": 63, "C44": 81}, "band_gap_eV": {"HSE06": 1.14, "DD-r²SCAN": 1.13, "r²SCAN": 0.77}, "gap_under_pressure_meV_per_GPa": {"HSE06": -17.8, "DD-r²SCAN": -17.0, "r²SCAN": -17.7, "G₀W₀": -15.4}, "dipole_to_add_per_unit_charge_for_the_conduction_band_in_HSE06_eV": [-1.7, -1.7, -1.7, 0.0, 0.0, 0.0]}, "states": [{"charge": 1, "net_spin_μB": 0, "structure_in_HSE06": {"point_group_within_0.04_Å": "3m", "in_words": "One Te has 3 Si at 2.56 to 2.57 Å, and lies on a site of Si, which in the perfect crystal has 4 neighbours at a mean 2.35 Å. One N has 3 Si at 1.83 Å, and lies 0.75 Å from a site of Si, which in the perfect crystal has 4 neighbours at a mean 2.35 Å. The host's other largest moves are Si by 0.41 Å, Si by 0.41 Å and Si by 0.41 Å.", "nearest_atoms_Å": ["Te 0.90 0.90 0.90", "N -0.90 -0.90 -0.90", "Si 0.52 -1.72 -1.72", "Si -1.72 0.52 -1.72", "Si -1.72 -1.72 0.52", "Si 2.41 2.41 -0.52", "Si -0.52 2.41 2.41", "Si 2.41 -0.51 2.41"]}, "Bader_charges_and_volumes_in_HSE06": "Te -0.70 e and 34.3 Å³; N -2.30 e and 17.3 Å³", "elastic_dipole_eV": {"HSE06": [-6.0, -6.0, -6.0, 7.4, 7.4, 7.4], "DD-r²SCAN": [-5.7, -5.7, -5.7, 7.5, 7.5, 7.5], "r²SCAN": [-5.4, -5.4, -5.4, 7.3, 7.3, 7.3]}, "relaxation_volume_Å3": {"HSE06": -9.8, "DD-r²SCAN": -9.2, "r²SCAN": -9.0}, "relaxation_volume_with_the_Fermi_level_at_the_conduction_band_Å3": {"HSE06": -12.6, "DD-r²SCAN": -11.9, "r²SCAN": -11.8}, "slopes_of_the_formation_energy": {"meV_per_%_of_biaxial_strain": {"(0 0 1), (0 1 0), (1 0 0)": {"HSE06": 75, "DD-r²SCAN": 72, "r²SCAN": 69}}, "meV_per_%_of_strain_under_uniaxial_stress": {"[1 1 0], [0 1 1], [1 0 1]": {"HSE06": -44, "DD-r²SCAN": -46, "r²SCAN": -45}, "[1 -1 0], [1 0 -1], [0 1 -1]": {"HSE06": 114, "DD-r²SCAN": 113, "r²SCAN": 110}}}}], "agreement_of_the_methods": "Each of the defect's volumes and slopes has 3 methods. Of the 5 that aren't close to zero, they agree on every sign, and their range is a median 6% of the largest size.", "series_in_HSE06": {"hydrostatic_pressure": {"volume_change_%": [-1.5, 0.0, 1.5], "pressure_GPa": [1.52, 0.0, -1.42], "band_gap_eV": [1.109, 1.136, 1.162], "charge_+1": {"change_in_formation_energy_meV": [-92, 0, 86], "the_same_at_the_conduction_band_meV": [-119, 0, 112], "mean_distance_from_Te_to_its_3_nearest_Si_Å": [2.555, 2.565, 2.576], "mean_distance_from_N_to_its_3_nearest_Si_Å": [1.82, 1.828, 1.835]}}, "biaxial_strain_on_(0 0 1)_unless_another_is_named": {"strain_%": [-2.0, -1.0, 0.0, 1.0, 2.0], "stress_GPa": [-3.92, -1.9, 0.0, 1.8, 3.49], "volume_change_per_unit_strain": 1.26, "band_gap_eV": [0.89, 1.015, 1.136, 0.965, 0.8], "rise_of_the_valence_top_beyond_its_mean_slope_meV": [97, 46, 0, 86, 169], "what_spin–orbit_coupling_would_add_to_that_rise_meV": [0, 0, 0, -14, -15], "charge_+1": {"change_in_formation_energy_meV": [-89, -38, 0, 152, 287], "the_same_at_the_conduction_band_meV": [-335, -159, 0, -19, -49], "mean_distance_from_Te_to_its_3_nearest_Si_Å": [2.55, 2.557, 2.565, 2.574, 2.583], "mean_distance_from_N_to_its_3_nearest_Si_Å": [1.816, 1.822, 1.828, 1.834, 1.84]}}, "uniaxial_stress_along_[1 1 0]_unless_another_is_named": {"strain_%": [-1.0, 0.0, 1.0], "stress_GPa": [-1.76, 0.0, 1.7], "volume_change_per_unit_strain": 0.59, "band_gap_eV": [1.027, 1.136, 1.048], "rise_of_the_valence_top_beyond_its_mean_slope_meV": [74, 0, 40], "what_spin–orbit_coupling_would_add_to_that_rise_meV": [-13, 0, -5], "charge_+1": {"direction": ["[1 -1 0]", null, "[1 1 0]"], "change_in_formation_energy_meV": [-42, 0, -9], "the_same_at_the_conduction_band_meV": [-151, 0, -97], "mean_distance_from_Te_to_its_3_nearest_Si_Å": [2.56, 2.565, 2.568], "mean_distance_from_N_to_its_3_nearest_Si_Å": [1.823, 1.828, 1.829]}}}, "run_times": ["HSE06 relaxation and search for lower states of the perfect supercell, in the DFT code (256 atoms): 48 s on one H200.", "HSE06 relaxation and search for lower states, in the DFT code (256 atoms): 57 s on one H100.", "HSE06 relaxations and searches for lower states under strain of the perfect supercell, in the DFT code, 4 runs (256 atoms): 83 to 147 s each on one H200.", "HSE06 relaxations and searches for lower states under strain, in the DFT code (256 atoms): 469 s on one H100.", "DD-r²SCAN relaxation and search for lower states of the perfect supercell, in the DFT code (256 atoms): 62 s on one H200.", "DD-r²SCAN relaxation and search for lower states, in the DFT code (256 atoms): 71 s on one H100.", "r²SCAN relaxation and search for lower states of the perfect supercell, in the DFT code (256 atoms): 229 s on 16 vCPUs (AMD EPYC).", "r²SCAN relaxation and search for lower states, in the DFT code (256 atoms): 439 s on 16 vCPUs (AMD EPYC 9755)."]}